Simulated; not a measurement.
{"formula": "Cs7TaP4", "space_group": "Pmn2_1", "property": "orbital make-up of the electronic states", "method": {"name": "r²SCAN+rVV10, with Löwdin's projections of the states", "program": "our DFT code", "known_error": "In our tests on 61 crystals, our DFT code and VASP agreed within 0.05 eV on a centre and 1 point on a share nine times in ten, but another choice of orbitals often changes a share by 10 to 60% of itself, and typically moves a centre by 0.1 eV, or by 0.3 for an early metal's d and 0.7 for a metal's p."}, "notes": ["Our DFT code projects the states on free atoms' orbitals, made orthogonal by Löwdin's method, and our own script averages over energy, so counts and shares are approximate.", "A shell's centre is the mean energy of the middle 80% of its filled states, over all its element's atoms, and its marks are the means around their 10% and 90% points. Its count includes its share of the bonds, so a formally empty shell has one too.", "Energies are from the valence-band top, and states are counted down to −17 eV. A shell may have gaps between its marks, so its centre is a mean and needn't be a level. Weight in a distant band can pull a mark far out, and the centre too.", "The shares of the highest filled and the lowest empty state are means over any states that are degenerate with them. Those within 0.3 eV can differ, since a flatter band nearby can outweigh that state.", "The empty d shell of Cs isn't projected on, so the other atoms' shares take in part of that weight.", "These states are calculated without spin–orbit coupling, which would split Cs 5p and Ta 5d.", "The remaining notes are on the crystal's structure and ground state.", "The gap in r²SCAN+rVV10 is typically 20 to 30% too narrow, by our tests."], "caution": "Some of these results are doubtful; see the notes after them.", "structure": {"cell": {"a": 10.689, "b": 9.789, "c": 8.638}, "sites": [["Cs", "2a", 0, 0.0303, 0], ["Cs", "2a", 0, 0.3471, 0.2062], ["Cs", "2a", 0, 0.9063, 0.4686], ["Cs", "4b", 0.2033, 0.5388, 0.4847], ["Cs", "4b", 0.2098, 0.1737, 0.6676], ["Ta", "2a", 0, 0.6767, 0.8694], ["P", "2a", 0, 0.4387, 0.7978], ["P", "2a", 0, 0.6859, 0.1468], ["P", "4b", 0.1864, 0.7974, 0.7811]], "relaxed_in": "r²SCAN+rVV10", "starting_structure": "a guess, made by putting other elements into another crystal's structure, and relaxing or resizing it with learned potentials"}, "values": {"filled_shells": {"Cs 5p": {"electrons_per_atom": 5.9, "centre_eV": -9.88, "lower_mark_eV": -10.7, "upper_mark_eV": -9.0}, "Ta 5d": {"electrons_per_atom": 3.8, "centre_eV": null, "lower_mark_eV": null, "upper_mark_eV": -1.5}, "P 3p": {"electrons_per_atom": 4.5, "centre_eV": -1.2, "lower_mark_eV": -2.2, "upper_mark_eV": -0.3}}, "shares_within_0.3_eV_of_the_valence_band_top_percent": {"P 3p": 88, "Ta 5d": 1, "the rest": 11}, "shares_within_0.3_eV_of_the_conduction_band_bottom_percent": {"Ta 5d": 15, "P 3p": 5, "the rest": 81}, "shares_of_the_highest_filled_state_percent": {"P 3p": 91, "Ta 5d": 1, "the rest": 9}, "shares_of_the_lowest_empty_state_percent": {"Ta 5d": 15, "P 3p": 4, "the rest": 81}}, "ground_state": {"method": "r²SCAN+rVV10", "program": "our DFT code", "energy_above_hull_meV_per_atom": 0, "magnetic_order": "none"}, "notes_on_the_results": {"notes": ["Part of Ta 5d lies far down, among the s bands, which pull its lower mark down to −6.4 eV, and can pull its centre too, which comes out at −1.94 eV, so neither is given as a value.", "The highest energy at which Cs 5p holds most of the states is −8.92 eV, with no empty range between that and the next filled states.", "The rest of the states lies in shells that aren't named, such as most elements' outer s, or in no orbital, as between the atoms. At the conduction-band bottom it is so large that the named shells are a poor description. Most metals' empty p shells aren't projected on, so their neighbours' counts and shares take in part of that weight."]}, "run_times": {"this_property": ["Our DFT code, r²SCAN+rVV10 single point with density of states (24 atoms, 3×3×3 k-mesh, 252-point k-mesh for the density of states): 3.5 min on 16 vCPUs (Intel Xeon)."]}}